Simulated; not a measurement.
{"formula": "Sr3AgSi2", "space_group": "Pnma", "property": "Bader charges", "method": {"name": "r²SCAN, with Bader's analysis of the density", "program": "our DFT code", "known_error": "In our tests on over 100 crystals, our DFT code's and VASP's mean charges of an element differed by 0.01 e in the median, and by about 0.3 e at most, in perchlorates, where our DFT code's match a calculation with all the electrons."}, "notes": ["Sites are numbered by element in the order of the structure's list, and are given only where an element's atoms differ by 0.05 e or more.", "A Bader charge is not an oxidation state: in a salt it's usually smaller, and in an alloy it also counts how the atoms share the space.", "Our own script averages the atoms' charges, and gives any maximum of the density on a bond between two like atoms of a non-metal or metalloid to those atoms.", "Electrons between the atoms, as in an electride, count as an atom's unless the density has a maximum there."], "values": {"mean_charges_e": {"Sr": 1.33, "Ag": -0.76, "Si": -1.62}, "charges_of_unlike_sites_e": {"Si1": -1.79, "Si2": -1.45}, "mean_basin_volumes_Å3": {"Sr": 22.6, "Ag": 27.6, "Si": 42.5}}, "structure": {"cell": {"a": 12.582, "b": 4.464, "c": 12.839}, "sites": [["Sr", "4c", 0.0586, 0.25, 0.1226], ["Sr", "4c", 0.2008, 0.25, 0.8065], ["Sr", "4c", 0.3802, 0.25, 0.0561], ["Ag", "4c", 0.1289, 0.25, 0.3694], ["Si", "4c", 0.3026, 0.25, 0.4851], ["Si", "4c", 0.468, 0.25, 0.8144]], "relaxed_in": "r²SCAN", "starting_structure": "a guess, made by putting other elements into a known structure and scaling its cell"}, "ground_state": {"method": "r²SCAN", "program": "our DFT code", "energy_above_hull_meV_per_atom": 84, "magnetic_order": "none"}, "run_times": {"this_property": ["Our DFT code, r²SCAN single point with Bader charges (24 atoms, 126 k-points): 33 s on 16 vCPUs (Intel Xeon)."]}}